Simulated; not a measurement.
{"formula": "FrMnP", "space_group": "P4/nmm", "property": "effective masses", "method": {"name": "r²SCAN+rVV10 without spin–orbit coupling or phonons, as the bare bands' conductivity masses, averaged over each edge's carriers at 300 K", "program": "The DFT code and BoltzTraP2 26.3.1", "known_error": "We have no test on magnets, whose masses depend strongly on the functional."}, "notes": ["A carrier's mass is the harmonic mean over directions.", "The distance to the next band is the least at one k-point, among the states within 0.1 eV of the edge.", "Spin–orbit coupling splits a degenerate valence top, and can make the holes' density-of-states mass lighter.", "The moments are held in their order, which a real crystal may have lost at 300 K. Another order, even of nearly the same energy, can halve or double a heavy mass.", "Values are capped at 50 mₑ. A heavier mass is only rough, and the interpolation's noise can make it far too light.", "The remaining notes are on the crystal's structure and ground state.", "Nearly all the compounds of Fr from which the hull is built are copies of like elements' compounds, so a missing competing phase is likelier than usual.", "Without a U, the gap in r²SCAN+rVV10 of a compound with moments on an open d shell can be several times too narrow.", "r²SCAN+rVV10 can choose the wrong magnetic order, or give one to a crystal that really has none."], "caution": "The crystal's structure or ground state is in some doubt; see the notes after the results.", "structure": {"origin_choice": 2, "cell": {"a": 4.217, "c": 9.441}, "sites": [["Fr", "2c", 0.25, 0.25, 0.3386], ["Mn", "2a", 0.75, 0.25, 0], ["P", "2c", 0.25, 0.25, 0.8616]], "relaxed_in": "r²SCAN+rVV10", "starting_structure": "a guess, made by putting other elements into another crystal's structure, with its cell estimated from like compounds, by learned potentials and a fit to DFT's volumes"}, "values": {"electron_mass_mₑ": 0.35, "electron_masses_by_direction_mₑ": {"in the ab plane": 0.3, "along c": 0.52}, "electron_density_of_states_mass_mₑ": 0.34, "effective_density_of_conduction_states_at_300_K_per_cm3": 5.1e+18, "distance_to_the_next_conduction_band_of_its_spin_eV": 0.05, "hole_mass_mₑ": 0.81, "hole_masses_by_direction_mₑ": {"in the ab plane": 0.54, "along c": "over 50"}, "hole_density_of_states_mass_mₑ": 2.6, "effective_density_of_valence_states_at_300_K_per_cm3": 1e+20, "distance_to_the_next_valence_band_of_its_spin_eV": 0.0}, "ground_state": {"method": "r²SCAN+rVV10", "program": "dft", "energy_above_hull_meV_per_atom": 0, "magnetic_order": "antiferromagnetic"}, "notes_on_the_results": {"notes": ["Holes: 0.54 mₑ in the ab plane and over 65 along c, with a harmonic mean of 0.81. Their density-of-states mass, with all bands and valleys, is 2.56 mₑ. Two bands of one spin meet at the edge, to within 5 meV.", "The magnetic cell is twice as large as the crystal's primitive cell. That folds the bands, so the next band can be the same one, brought from another wavevector.", "The remaining notes are on the crystal's structure and ground state.", "The crystal's relaxation moved far from the starting structure."]}, "run_times": {"this_property": ["r²SCAN+rVV10 single point with band energies, 7 runs (12 atoms, 128 k-points, spin-polarised): from 10 s (bands at 1 k-point) to 1.9 min (bands at 238 k-points) on 16 vCPUs, summing to 5.5 min.", "BoltzTraP2, band interpolation and Boltzmann transport (12 atoms, 16 bands, 617 irreducible k-points): 16 s on 4 vCPUs (AMD EPYC).", "Together these used 90 vCPU-minutes."]}}